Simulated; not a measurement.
{"material": "Pnma PtGe(101) on R3m InGaZnO₄(11-20)", "family": "metals on semiconductors and insulators", "design": {"substrate": "InGaZnO4", "film": "PtGe", "fit": 1}, "method": "One abrupt interface between two stoichiometric slabs in vacuum, at 0 K, with the film strained to the substrate. Indices are on the axes of each space group's standard setting. Each crystal was relaxed beforehand in r²SCAN+rVV10 in VASP. The learned potential PET-MAD ranked its faces and endings, and with D3 chose the arrangement, and but for magnetic metals and some other magnets set the film's thinning and inner displacements and each slab's far face, which DFT holds as they are. r²SCAN+rVV10 in our DFT code (PAW, 480 eV, dipole correction) relaxed up to 6 Å on each side of the interface, and the same atoms of each slab alone, for up to three pairs of endings. The values are those of the pair with the highest work of separation less the cost of its two cuts, which is the potential's less what the bare slabs gain in DFT. Band edges are those of the unstrained bulk crystals in HSE06, plus any spin–orbit shift from r²SCAN in VASP, lined up by the atoms' potentials in each slab's middle, and followed to the interface along any field there.", "check_against_measurements": {"summary": "The barriers were compared with published measurements on 249 pairs, whatever face was measured and with a pair's two barriers related by its measured gap, and were 0.45 eV off for electrons and 0.53 for holes (root mean square), with the largest misses on wide gaps. Their differences between two substrates under one metal beat predicting none, though for electrons only narrowly without the gaps of over 5 eV, but those between two metals on one substrate didn't: they were 0.44 eV off against 0.38, though 70% of those measured at 0.2 eV or more had the right sign. The works were compared with those of 62 pairs, mostly from liquid drops on ceramics or glass and then raised by 28% (the median by which the solid metals' calculated surface energies exceed their liquids' measured surface tensions), and were 0.76 J/m² too high on average, most of all on nitrides, SiC and diamond, and their differences were worse than predicting none (1.04 against 0.54 J/m²). The dipole is unchecked. Where two metals' barriers were calculated to differ by 0.65 eV or more, the measured difference was typically a third of that, so a ranking of metals is the calculation's, and may not hold in real contacts. The 25 electron barriers that were calculated at 0.6 eV or less, with 1.5 eV or more for holes, were 0.5 eV too low on average. About a fifth of the library was added after this comparison: most of its magnets, ordered alloys and semimetals, every crystal of over 24 atoms, and those with Pr, Nd or a noble gas. Eleven electron barriers with those metals, seven of them Cr's, were then 0.77 eV off, or 0.43 without Cr on BN, which was 2.2 eV too low. Three more were stopped unfinished.", "properties": {"electron barrier": {"bar": "missed, with an error in a change of substrate of 0.63 eV, against a bar of 0.40 and 1.31 for predicting no change", "least_change_taken_as_resolved": "0.65 eV"}, "hole barrier": {"bar": "missed, with an error in a change of substrate of 0.80 eV, against a bar of 0.40 and 1.71 for predicting no change", "least_change_taken_as_resolved": "0.8 eV"}}, "failed": {"a barrier's change between two metals on one substrate": "an error of 0.44 eV, against a bar of 0.40 and 0.38 for predicting no change", "work of separation": "an error in a change of 1.04 J/m², against a bar of 0.45 and 0.54 for predicting no change"}}, "known_limit": "Against measurements of liquid metals on crystals with a gap, this method's works of separation did worse than predicting no change. They are those of ideal, clean faces, and can be many times the measured ones, above all on diamond, SiC and nitrides. Our DFT code often warns that a k-mesh, which is shifted off Γ, lacks the crystal's symmetry. For 107 bulk crystals with that warning, the HSE06 gaps were within 0.1 eV of VASP's. Its effect on the slabs is untested.", "warnings": ["InGaZnO₄ is a small ordered cell, which stands for a crystal whose mixed atoms are usually disordered. Its gap and band edges may differ from a random one's by a few tenths of an eV.", "Nothing tests how far the two crystals would react in time, or whether this interface could be grown. Other faces, endings or oxygen contents can give very different values."], "substrate": {"formula": "InGaZnO4", "space_group": "R3m", "lattice_lengths_A": [3.31, 3.31, 25.721], "face": "(11-20)", "cells_in_the_ending": 1, "outer_planes_before_relaxing": "InGaZnO₄, InGaZnO₄ at 1.7 Å", "on_the_relaxed_bare_face": "each element's outermost atom lies at a depth of 0.0 Å for O, 0.3 Å for In, 0.3 Å for Ga and 0.4 Å for Zn", "hse06_gap_eV": 2.99, "r2scan_rvv10_gap_without_spin_orbit_coupling_eV": 1.71, "spin_orbit_coupling_included": true, "bare_ionisation_energy_eV": 7.15, "bare_electron_affinity_eV": 4.16}, "film": {"formula": "PtGe", "space_group": "Pnma", "lattice_lengths_A": [5.757, 3.713, 6.092], "face": "(101)", "cells_in_the_ending": 1, "outer_planes_before_relaxing": "Pt₂Ge, Ge at 0.9 Å, Ge at 1.7 Å, Pt₂Ge at 2.5 Å", "on_the_relaxed_bare_face": "each element's outermost atom lies at a depth of 0.0 Å for Ge and 0.2 Å for Pt", "note": "The lattice lengths are the unstrained crystal's, and the bare levels the strained film's.", "bare_work_function_eV": 4.94}, "fit": "3 cells of PtGe(101) on 2 of InGaZnO₄(11-20), with [1-1-1] along [2-201], in 98.3 Å² and 226 atoms; the film is strained by +2.9% and +2.3% in the plane and −2.1% along its normal", "values": {"electron_barrier_eV": 0.49, "hole_barrier_eV": 2.49, "work_of_separation_J_per_m2": 1.31, "shortest_distance_across_A": 1.83, "interface_dipole_eV": 0.28}, "standard_errors": {"work_of_separation_J_per_m2": 0.02, "electron_barrier_eV": 0.12, "hole_barrier_eV": 0.12, "interface_dipole_eV": 0.21, "shortest_distance_across_A": 0.01}, "definitions": {"electron_barrier_eV": "The substrate's conduction edge less the Fermi level.", "hole_barrier_eV": "The Fermi level less the substrate's valence edge.", "work_of_separation_J_per_m2": "The energy to part the interface into two relaxed slabs, with the film still strained.", "shortest_distance_across_A": "The shortest distance between an atom of the substrate and one of the film.", "interface_dipole_eV": "How far joining raises the film's levels against the substrate's, from where a common vacuum level puts them.", "standard_errors": "Rough allowances for tied endings, a field in a slab, charge in r²SCAN's bands or a semimetal's gap on the k-mesh. They aren't statistical, and leave out the method's own error."}, "search": ["the learned potential PET-MAD, with D3's dispersion, relaxed 32 placings of 2 pairs of endings, and has a work of separation of 1.32 J/m² for this one", "InGaZnO₄ ends, before relaxing and in one cell of its face, in InGaZnO₄, InGaZnO₄ at 1.7 Å", "PtGe ends, before relaxing and in one cell of its face, in Pt₂Ge, Ge at 0.9 Å, Ge at 1.7 Å, Pt₂Ge at 2.5 Å"], "other_endings": ["in the same DFT with PtGe ending in Ge, Pt₂Ge at 0.8 Å, Pt₂Ge at 2.5 Å, which ranks 0.05 J/m² behind: electron barrier 0.25 eV, hole barrier 2.74 eV, dipole +0.70 eV and work of separation 1.26 J/m², with a bare work function of 5.11 eV for PtGe and Ge–O nearest across (its joined cell's furthest atom, of Ge, moved 1.72 Å; less sure, for charge in r²SCAN's own bands and a rearranged joined cell)", "another pair of endings ties with the first, in this ranking or in the potential's alone, so its values could have come first"], "bonding": "shortest distance across 1.83 Å (Ge–O, the film's atom first); contacts within 1.17 times their covalent radii and 0.7 Å of both atoms' shortest: Ge–O 3.1 per nm² at 1.83–1.94 Å, Pt–O 2.0 per nm² at 2.23 Å, Pt–Ga 2.0 per nm² at 2.50–2.53 Å, Pt–In 2.0 per nm² at 2.60–2.87 Å, Ge–Zn 1.0 per nm² at 2.73 Å, Pt–Zn 1.0 per nm² at 2.73 Å, Ge–In 1.0 per nm² at 2.96 Å", "structure": {"cell_A": [[-3.822, 8.574, 0.0], [-11.466, 0.0, 0.0], [0.0, 0.0, 43.2]], "symbols": "Zn In Ga O O O O Zn In Ga O O O O Zn In Ga O O O O Zn In Ga O O O O Zn In Ga O O O O Zn In Ga O O O O Zn In Ga O O O O Zn In Ga O O O O Zn In Ga O O O O Zn In Ga O O O O Zn In Ga O O O O Zn In Ga O O O O Zn In Ga O O O O Zn In Ga O O O O Zn In Ga O O O O Zn In Ga O O O O Zn In Ga O O O O Zn In Ga O O O O Zn In Ga O O O O Zn In Ga O O O O Zn In Ga O O O O Zn In Ga O O O O Pt Pt Ge Ge Ge Ge Pt Pt Pt Pt Ge Ge Ge Ge Pt Pt Pt Pt Ge Ge Ge Ge Pt Pt Pt Pt Ge Ge Ge Ge Pt Pt Pt Pt Ge Ge Ge Ge Pt Pt Pt Pt Ge Ge Ge Ge Pt Pt Pt Pt Ge Ge Ge Ge Pt Pt Pt Pt Ge Ge Ge Ge Pt Pt Pt Pt Ge Ge Ge Ge Pt Pt", "substrate_atoms": 154, "positions_from_the_learned_potential_A": [[-11.1, 0.28, 7.25], [-3.8, 3.44, 7.14], [-13.57, 6.02, 7.15], [-3.95, 5.73, 7.02], [-13.36, 7.83, 6.91], [-13.31, 4.18, 6.88], [-11.15, 2.14, 6.99], [-6.64, 8.57, 8.53], [-12.4, 3.05, 8.55], [-10.54, 6.09, 8.63], [-12.43, 6.1, 8.69], [-10.44, 8.07, 8.52], [-4.85, 4.14, 8.86], [-2.82, 2.0, 8.55], [-15.27, 8.55, 10.3], [-3.82, 2.96, 10.3], [-13.38, 6.05, 10.31], [-3.82, 6.18, 10.29], [-13.33, 8.07, 10.24], [-1.95, 4.1, 10.27], [-11.49, 1.94, 10.28], [-2.87, 0.01, 11.93], [-12.42, 3.03, 11.93], [-10.51, 6.06, 11.93], [-12.42, 6.07, 11.93], [-10.51, 8.02, 11.93], [-4.78, 4.11, 11.93], [-2.87, 1.97, 11.93], [-11.47, 0.01, 13.59], [-3.82, 3.03, 13.59], [-13.38, 6.06, 13.59], [-3.82, 6.07, 13.59], [-13.38, 8.02, 13.59], [-1.91, 4.11, 13.59], [-11.47, 1.97, 13.59], [-2.87, 0.01, 15.24], [-12.42, 3.03, 15.24], [-10.51, 6.06, 15.24], [-12.42, 6.07, 15.24], [-10.51, 8.02, 15.24], [-4.78, 4.11, 15.24], [-2.87, 1.97, 15.24], [-11.47, 0.01, 16.9], [-3.82, 3.03, 16.9], [-13.38, 6.06, 16.9], [-3.82, 6.07, 16.9], [-13.38, 8.02, 16.9], [-1.91, 4.11, 16.9], [-11.47, 1.97, 16.9], [-2.87, 0.01, 18.55], [-12.42, 3.03, 18.55], [-10.51, 6.06, 18.55], [-12.42, 6.07, 18.55], [-10.51, 8.02, 18.55], [-4.78, 4.11, 18.55], [-2.87, 1.97, 18.55], [-11.47, 0.03, 20.16], [-3.82, 3.09, 20.2], [-13.38, 6.03, 20.22], [-3.83, 5.98, 20.23], [-13.41, 8.0, 20.19], [-1.89, 4.09, 20.22], [-11.43, 1.98, 20.17], [-6.63, 8.55, 21.87], [-12.43, 2.94, 21.85], [-10.51, 6.04, 21.83], [-12.42, 6.1, 21.88], [-10.51, 8.05, 21.65], [-4.74, 4.12, 22.02], [-2.9, 1.92, 21.81], [-14.97, 8.38, 23.22], [-3.74, 2.9, 23.52], [-13.14, 5.78, 23.63], [-3.54, 6.33, 23.5], [-12.97, 8.36, 23.51], [-1.92, 3.95, 23.46], [-11.46, 1.68, 23.22], [-5.37, 0.28, 7.25], [-9.53, 3.44, 7.14], [-7.84, 6.02, 7.15], [-9.68, 5.73, 7.02], [-7.63, 7.83, 6.91], [-7.58, 4.18, 6.88], [-5.42, 2.14, 6.99], [-12.37, 8.57, 8.53], [-6.66, 3.05, 8.55], [-4.81, 6.09, 8.63], [-6.7, 6.1, 8.69], [-4.71, 8.07, 8.52], [-10.59, 4.14, 8.86], [-8.55, 2.0, 8.55], [-9.53, 8.55, 10.3], [-9.55, 2.96, 10.3], [-7.65, 6.05, 10.31], [-9.55, 6.18, 10.29], [-7.6, 8.07, 10.24], [-7.68, 4.1, 10.27], [-5.75, 1.94, 10.28], [-8.6, 0.01, 11.93], [-6.69, 3.03, 11.93], [-4.78, 6.06, 11.93], [-6.69, 6.07, 11.93], [-4.78, 8.02, 11.93], [-10.51, 4.11, 11.93], [-8.6, 1.97, 11.93], [-5.73, 0.01, 13.59], [-9.55, 3.03, 13.59], [-7.64, 6.06, 13.59], [-9.55, 6.07, 13.59], [-7.64, 8.02, 13.59], [-7.64, 4.11, 13.59], [-5.73, 1.97, 13.59], [-8.6, 0.01, 15.24], [-6.69, 3.03, 15.24], [-4.78, 6.06, 15.24], [-6.69, 6.07, 15.24], [-4.78, 8.02, 15.24], [-10.51, 4.11, 15.24], [-8.6, 1.97, 15.24], [-5.73, 0.01, 16.9], [-9.55, 3.03, 16.9], [-7.64, 6.06, 16.9], [-9.55, 6.07, 16.9], [-7.64, 8.02, 16.9], [-7.64, 4.11, 16.9], [-5.73, 1.97, 16.9], [-8.6, 0.01, 18.55], [-6.69, 3.03, 18.55], [-4.78, 6.06, 18.55], [-6.69, 6.07, 18.55], [-4.78, 8.02, 18.55], [-10.51, 4.11, 18.55], [-8.6, 1.97, 18.55], [-5.66, 0.07, 20.1], [-9.54, 3.11, 20.18], [-7.63, 6.05, 20.23], [-9.54, 5.99, 20.19], [-7.62, 8.0, 20.24], [-7.58, 4.12, 20.25], [-5.7, 2.03, 20.22], [-8.51, 0.06, 21.67], [-6.66, 3.06, 21.9], [-4.74, 6.02, 21.93], [-6.71, 6.07, 21.98], [-4.78, 7.94, 21.79], [-10.51, 4.08, 21.92], [-8.55, 2.02, 21.77], [-9.56, 8.44, 23.27], [-9.68, 2.79, 23.4], [-7.76, 6.02, 23.57], [-9.58, 6.35, 23.4], [-7.55, 8.13, 23.65], [-7.69, 4.04, 23.61], [-5.64, 1.86, 23.35], [-7.86, 7.28, 36.09], [-5.94, 2.89, 36.08], [-2.13, 0.33, 36.32], [-5.94, 5.42, 35.68], [-7.85, 3.12, 34.66], [-7.85, 8.16, 33.86], [-7.86, 5.56, 33.79], [-2.12, 1.24, 33.75], [-7.85, 3.14, 32.17], [-5.94, 7.39, 32.18], [-5.94, 4.86, 32.14], [-2.12, 1.41, 31.33], [-7.85, 7.65, 30.56], [-7.81, 4.19, 29.71], [-4.03, 1.63, 29.73], [-5.95, 5.92, 29.74], [-7.98, 7.91, 28.14], [-5.75, 3.48, 28.04], [-2.17, 0.99, 28.05], [-5.71, 5.98, 27.26], [-7.67, 3.7, 25.52], [-3.92, 0.15, 25.44], [-7.74, 6.16, 26.05], [-2.24, 1.98, 25.8], [-11.68, 7.28, 36.09], [-9.76, 2.89, 36.08], [-5.95, 0.33, 36.32], [-9.76, 5.42, 35.68], [-11.67, 3.12, 34.66], [-11.67, 8.16, 33.86], [-11.68, 5.56, 33.79], [-5.94, 1.24, 33.75], [-11.67, 3.14, 32.17], [-9.77, 7.39, 32.18], [-9.76, 4.86, 32.14], [-5.94, 1.41, 31.33], [-11.67, 7.65, 30.56], [-11.69, 4.2, 29.82], [-7.8, 1.68, 29.68], [-9.76, 5.92, 29.82], [-11.74, 7.74, 28.18], [-9.87, 3.64, 28.23], [-6.1, 0.94, 27.8], [-9.86, 6.05, 27.28], [-11.61, 3.74, 26.22], [-8.3, 0.08, 25.11], [-11.81, 6.25, 25.69], [-6.19, 1.51, 25.48], [-4.04, 7.28, 36.09], [-2.12, 2.89, 36.08], [-9.77, 0.33, 36.32], [-13.59, 5.42, 35.68], [-4.03, 3.12, 34.66], [-4.03, 8.16, 33.86], [-4.04, 5.56, 33.79], [-9.76, 1.24, 33.75], [-4.03, 3.14, 32.17], [-13.59, 7.39, 32.18], [-13.59, 4.86, 32.14], [-9.76, 1.41, 31.33], [-4.03, 7.65, 30.56], [-4.04, 4.16, 29.76], [-11.68, 1.61, 29.71], [-13.65, 5.9, 29.78], [-4.08, 7.82, 28.1], [-2.03, 3.61, 28.11], [-9.73, 0.99, 28.09], [-13.62, 6.11, 27.27], [-3.95, 3.85, 26.32], [-11.67, 0.54, 25.76], [-3.96, 6.49, 25.64], [-9.59, 2.1, 25.91]], "relaxed_positions_A": [[-11.1, 0.28, 7.25], [-3.8, 3.44, 7.14], [-13.57, 6.02, 7.15], [-3.95, 5.73, 7.02], [-13.36, 7.83, 6.91], [-13.31, 4.18, 6.88], [-11.15, 2.14, 6.99], [-6.64, 8.57, 8.53], [-12.4, 3.05, 8.55], [-10.54, 6.09, 8.63], [-12.43, 6.1, 8.69], [-10.44, 8.07, 8.52], [-4.85, 4.14, 8.86], [-2.82, 2.0, 8.55], [-15.27, 8.55, 10.3], [-3.82, 2.96, 10.3], [-13.38, 6.05, 10.31], [-3.82, 6.18, 10.29], [-13.33, 8.07, 10.24], [-1.95, 4.1, 10.27], [-11.49, 1.94, 10.28], [-2.87, 0.01, 11.93], [-12.42, 3.03, 11.93], [-10.51, 6.06, 11.93], [-12.42, 6.07, 11.93], [-10.51, 8.02, 11.93], [-4.78, 4.11, 11.93], [-2.87, 1.97, 11.93], [-11.47, 0.01, 13.59], [-3.82, 3.03, 13.59], [-13.38, 6.06, 13.59], [-3.82, 6.07, 13.59], [-13.38, 8.02, 13.59], [-1.91, 4.11, 13.59], [-11.47, 1.97, 13.59], [-2.87, 0.01, 15.24], [-12.42, 3.03, 15.24], [-10.51, 6.06, 15.24], [-12.42, 6.07, 15.24], [-10.51, 8.02, 15.24], [-4.78, 4.11, 15.24], [-2.87, 1.97, 15.24], [-11.47, 0.01, 16.9], [-3.82, 3.03, 16.9], [-13.38, 6.06, 16.9], [-3.82, 6.07, 16.9], [-13.38, 8.02, 16.9], [-1.91, 4.11, 16.9], [-11.47, 1.97, 16.9], [-2.87, 0.01, 18.55], [-12.42, 3.03, 18.55], [-10.51, 6.06, 18.55], [-12.42, 6.07, 18.55], [-10.51, 8.02, 18.55], [-4.78, 4.11, 18.55], [-2.87, 1.97, 18.55], [-11.47, 0.04, 20.16], [-3.82, 3.07, 20.21], [-13.39, 6.03, 20.22], [-3.83, 5.99, 20.22], [-13.42, 8.0, 20.18], [-1.9, 4.08, 20.22], [-11.43, 1.98, 20.16], [-6.65, 8.54, 21.9], [-12.44, 2.94, 21.85], [-10.51, 6.04, 21.83], [-12.41, 6.09, 21.86], [-10.5, 8.05, 21.68], [-4.75, 4.12, 22.0], [-2.91, 1.91, 21.81], [-14.99, 8.38, 23.21], [-3.75, 2.91, 23.52], [-13.14, 5.79, 23.61], [-3.54, 6.32, 23.44], [-13.01, 8.33, 23.49], [-1.92, 3.96, 23.46], [-11.45, 1.68, 23.2], [-5.37, 0.28, 7.25], [-9.53, 3.44, 7.14], [-7.84, 6.02, 7.15], [-9.68, 5.73, 7.02], [-7.63, 7.83, 6.91], [-7.58, 4.18, 6.88], [-5.42, 2.14, 6.99], [-12.37, 8.57, 8.53], [-6.66, 3.05, 8.55], [-4.81, 6.09, 8.63], [-6.7, 6.1, 8.69], [-4.71, 8.07, 8.52], [-10.59, 4.14, 8.86], [-8.55, 2.0, 8.55], [-9.53, 8.55, 10.3], [-9.55, 2.96, 10.3], [-7.65, 6.05, 10.31], [-9.55, 6.18, 10.29], [-7.6, 8.07, 10.24], [-7.68, 4.1, 10.27], [-5.75, 1.94, 10.28], [-8.6, 0.01, 11.93], [-6.69, 3.03, 11.93], [-4.78, 6.06, 11.93], [-6.69, 6.07, 11.93], [-4.78, 8.02, 11.93], [-10.51, 4.11, 11.93], [-8.6, 1.97, 11.93], [-5.73, 0.01, 13.59], [-9.55, 3.03, 13.59], [-7.64, 6.06, 13.59], [-9.55, 6.07, 13.59], [-7.64, 8.02, 13.59], [-7.64, 4.11, 13.59], [-5.73, 1.97, 13.59], [-8.6, 0.01, 15.24], [-6.69, 3.03, 15.24], [-4.78, 6.06, 15.24], [-6.69, 6.07, 15.24], [-4.78, 8.02, 15.24], [-10.51, 4.11, 15.24], [-8.6, 1.97, 15.24], [-5.73, 0.01, 16.9], [-9.55, 3.03, 16.9], [-7.64, 6.06, 16.9], [-9.55, 6.07, 16.9], [-7.64, 8.02, 16.9], [-7.64, 4.11, 16.9], [-5.73, 1.97, 16.9], [-8.6, 0.01, 18.55], [-6.69, 3.03, 18.55], [-4.78, 6.06, 18.55], [-6.69, 6.07, 18.55], [-4.78, 8.02, 18.55], [-10.51, 4.11, 18.55], [-8.6, 1.97, 18.55], [-5.66, 0.07, 20.12], [-9.54, 3.1, 20.19], [-7.63, 6.05, 20.24], [-9.54, 6.0, 20.18], [-7.62, 8.0, 20.24], [-7.58, 4.12, 20.25], [-5.71, 2.02, 20.21], [-8.51, 0.06, 21.67], [-6.66, 3.04, 21.91], [-4.75, 6.03, 21.92], [-6.71, 6.09, 21.97], [-4.8, 7.95, 21.77], [-10.51, 4.09, 21.9], [-8.55, 2.02, 21.78], [-9.59, 8.41, 23.35], [-9.69, 2.83, 23.4], [-7.73, 6.02, 23.59], [-9.54, 6.32, 23.38], [-7.54, 8.07, 23.72], [-7.63, 4.06, 23.63], [-5.62, 1.85, 23.36], [-7.86, 7.26, 36.07], [-5.94, 2.88, 36.05], [-2.12, 0.32, 36.3], [-5.94, 5.41, 35.66], [-7.85, 3.1, 34.63], [-7.85, 8.14, 33.84], [-7.86, 5.55, 33.77], [-2.12, 1.22, 33.73], [-7.85, 3.12, 32.14], [-5.94, 7.38, 32.16], [-5.94, 4.85, 32.11], [-2.12, 1.39, 31.31], [-7.85, 7.63, 30.53], [-7.8, 4.2, 29.68], [-4.01, 1.65, 29.71], [-5.94, 5.93, 29.68], [-7.94, 7.93, 28.11], [-5.75, 3.46, 27.97], [-2.17, 0.99, 28.02], [-5.68, 5.98, 27.2], [-7.68, 3.69, 25.53], [-3.91, 0.18, 25.48], [-7.77, 6.1, 26.12], [-2.24, 2.0, 25.77], [-11.68, 7.26, 36.07], [-9.76, 2.88, 36.05], [-5.95, 0.32, 36.3], [-9.76, 5.41, 35.66], [-11.67, 3.1, 34.63], [-11.67, 8.14, 33.84], [-11.68, 5.55, 33.77], [-5.94, 1.22, 33.73], [-11.67, 3.12, 32.14], [-9.77, 7.38, 32.16], [-9.76, 4.85, 32.11], [-5.94, 1.39, 31.31], [-11.67, 7.63, 30.53], [-11.69, 4.2, 29.8], [-7.81, 1.69, 29.67], [-9.74, 5.94, 29.77], [-11.7, 7.76, 28.18], [-9.85, 3.55, 28.26], [-6.08, 0.94, 27.82], [-9.91, 6.0, 27.27], [-11.55, 3.77, 26.26], [-8.34, 0.07, 25.08], [-11.84, 6.27, 25.69], [-6.18, 1.48, 25.49], [-4.04, 7.26, 36.07], [-2.12, 2.88, 36.05], [-9.77, 0.32, 36.3], [-13.59, 5.41, 35.66], [-4.03, 3.1, 34.63], [-4.03, 8.14, 33.84], [-4.04, 5.55, 33.77], [-9.76, 1.22, 33.73], [-4.03, 3.12, 32.14], [-13.59, 7.38, 32.16], [-13.58, 4.85, 32.11], [-9.76, 1.39, 31.31], [-4.03, 7.63, 30.53], [-4.04, 4.17, 29.74], [-11.68, 1.6, 29.71], [-13.64, 5.92, 29.76], [-4.08, 7.83, 28.09], [-2.03, 3.56, 28.12], [-9.72, 0.95, 28.06], [-13.61, 6.09, 27.29], [-3.9, 3.88, 26.31], [-11.67, 0.55, 25.78], [-3.9, 6.54, 25.63], [-9.57, 2.08, 25.89]], "largest_force_eV_per_A": 0.041}, "run_times": ["structure search with the learned potential PET-MAD and D3 (226 atoms): 670 s on 16 vCPUs (AMD EPYC).", "r²SCAN+rVV10 potentials and edges of a bulk crystal in our DFT code (7 atoms): 7 s on 16 vCPUs (AMD EPYC).", "HSE06 band edges of a bulk crystal in our DFT code (7 atoms): 10 s on 16 vCPUs (AMD EPYC).", "r²SCAN+rVV10 relaxation of a slab in our DFT code, 5 runs (72 to 226 atoms): 71 to 937 s each on 16 vCPUs (AMD EPYC).", "r²SCAN+rVV10 single point of a slab in our DFT code, 2 runs (226 atoms): 441 to 671 s each on 60 vCPUs (Intel Xeon).", "r²SCAN+rVV10 single point of a slab in our DFT code, 3 runs (72 to 154 atoms): 220 to 252 s each on 16 vCPUs (AMD EPYC, Intel Xeon)."]}